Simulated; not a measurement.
{"formula": "Y3Au4Sn4", "space_group": "Immm", "property": "orbital make-up of the electronic states", "method": {"name": "r²SCAN, with Löwdin's projections of the states", "program": "our DFT code", "known_error": "In our tests on 61 crystals, our DFT code and VASP agreed within 0.05 eV on a centre and 1 point on a share nine times in ten, but another choice of orbitals often changes a share by 10 to 60% of itself, and typically moves a centre by 0.1 eV, or by 0.3 for an early metal's d and 0.7 for a metal's p."}, "notes": ["Our DFT code projects the states on free atoms' orbitals, made orthogonal by Löwdin's method, and our own script averages over energy, so counts and shares are approximate.", "A shell's centre is the mean energy of the middle 80% of its filled states, over all its element's atoms, and its marks are the means around their 10% and 90% points. Its count includes its share of the bonds, so a formally empty shell has one too.", "Energies are from the Fermi level, and states are counted down to −12 eV, or −17 for Y 4d, Sn 5s and Sn 5p. A shell may have gaps between its marks, so its centre is a mean and needn't be a level. Weight in a distant band can pull a mark far out, and the centre too.", "Densities of states are of both spins, and are converged to about 5%, except beside narrow peaks and in dips. Those at the Fermi level are averaged over about 0.1 eV, so beside a steep edge they take in its tail.", "The rest of the states lies in shells that aren't named, such as most elements' outer s, or in no orbital, as between the atoms. Most metals' empty p shells aren't projected on, so their neighbours' counts and shares take in part of that weight.", "The d shell of Y is wide enough to take in part of the neighbours' states, so its weight in the filled states and at the Fermi level can be too high.", "These states are calculated without spin–orbit coupling, which would split Au 5d and Sn 5p."], "structure": {"cell": {"a": 4.552, "b": 7.219, "c": 15.438}, "sites": [["Y", "2a", 0, 0, 0], ["Y", "4j", 0.5, 0, 0.3697], ["Au", "8l", 0, 0.2967, 0.3312], ["Sn", "4h", 0, 0.197, 0.5], ["Sn", "4i", 0, 0, 0.214]], "relaxed_in": "r²SCAN", "starting_structure": "a guess, made by putting other elements into another crystal's structure, and relaxing or resizing it with learned potentials"}, "values": {"filled_shells": {"Y 4d": {"electrons_per_atom": 2.1, "centre_eV": -2.55, "lower_mark_eV": -7.3, "upper_mark_eV": -0.5}, "Au 5d": {"electrons_per_atom": 9.6, "centre_eV": -5.26, "lower_mark_eV": -6.3, "upper_mark_eV": -3.8}, "Sn 5s": {"electrons_per_atom": 1.4, "centre_eV": -8.11, "lower_mark_eV": -9.9, "upper_mark_eV": -3.0}, "Sn 5p": {"electrons_per_atom": 3.1, "centre_eV": -3.24, "lower_mark_eV": -6.6, "upper_mark_eV": -1.0}}, "states_at_the_fermi_level_per_eV_per_atom": 0.19, "mean_states_per_eV_per_atom_in_ranges_from_the_fermi_level": {"−1.5 to 0 eV": 0.43, "−0.3 to 0 eV": 0.22, "0 to 0.3 eV": 0.25, "0 to 1.5 eV": 0.39}, "shares_at_the_fermi_level_percent": {"Y 4d": 50, "Sn 5p": 26, "Au 5d": 10, "Sn 5s": 4, "the rest": 10}, "states_at_the_fermi_level_per_eV_per_atom_of_its_element": {"Y 4d": 0.35, "Au 5d": 0.054, "Sn 5s": 0.019, "Sn 5p": 0.14}}, "ground_state": {"method": "r²SCAN", "program": "our DFT code", "energy_above_hull_meV_per_atom": 107, "magnetic_order": "none"}, "notes_on_the_results": {"notes": ["Within 1.5 eV of the Fermi level the density of states, per eV and atom and averaged over about 0.1 eV, is highest (0.81) at −1.40 eV. It stays above half of that from −2.28 to −0.88 eV, which reaches beyond those 1.5 eV. Within 1.5 eV of the Fermi level it is lowest (0.19) at the Fermi level."]}, "run_times": {"this_property": ["Our DFT code, r²SCAN single point with density of states (11 atoms, 8×8×8 k-mesh, 15×15×15 k-mesh for the density of states): 2.5 min on 16 vCPUs (Intel Xeon)."]}}